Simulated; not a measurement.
{"material": "P6/mmm YSi₂(10-10) on I-43d Bi₄Si₃O₁₂(110)", "family": "metals on semiconductors and insulators", "design": {"substrate": "Bi4Si3O12", "film": "YSi2 P6/mmm", "fit": 1}, "method": "One abrupt interface between two stoichiometric slabs in vacuum, at 0 K, with the film strained to the substrate. Indices are on the axes of each space group's standard setting. Each crystal was relaxed beforehand in r²SCAN+rVV10 in VASP. The learned potential PET-MAD ranked its faces and endings, and with D3 chose the arrangement, and but for magnetic metals and some other magnets set the film's thinning and inner displacements and each slab's far face, which DFT holds as they are. r²SCAN+rVV10 in our DFT code (PAW, 480 eV, dipole correction) relaxed up to 6 Å on each side of the interface, and the same atoms of each slab alone, for up to three pairs of endings. The values are those of the pair with the highest work of separation less the cost of its two cuts, which is the potential's less what the bare slabs gain in DFT. Band edges are those of the unstrained bulk crystals in HSE06, plus any spin–orbit shift, lined up by the atoms' potentials in each slab's middle, and followed to the interface along any field there. The spin–orbit shifts of Bi₄Si₃O₁₂ are HSE06's own, on that build. They're how far the whole zone's edges move, against the mean potential, when the coupling is turned on.", "check_against_measurements": {"summary": "The barriers were compared with published measurements on 249 pairs, whatever face was measured and with a pair's two barriers related by its measured gap, and were 0.45 eV off for electrons and 0.53 for holes (root mean square), with the largest misses on wide gaps. Their differences between two substrates under one metal beat predicting none, though for electrons only narrowly without the gaps of over 5 eV, but those between two metals on one substrate didn't: they were 0.44 eV off against 0.38, though 70% of those measured at 0.2 eV or more had the right sign. The works were compared with those of 62 pairs, mostly from liquid drops on ceramics or glass and then raised by 28% (the median by which the solid metals' calculated surface energies exceed their liquids' measured surface tensions), and were 0.76 J/m² too high on average, most of all on nitrides, SiC and diamond, and their differences were worse than predicting none (1.04 against 0.54 J/m²). The dipole is unchecked. Where two metals' barriers were calculated to differ by 0.65 eV or more, the measured difference was typically a third of that, so a ranking of metals is the calculation's, and may not hold in real contacts. The 25 electron barriers that were calculated at 0.6 eV or less, with 1.5 eV or more for holes, were 0.5 eV too low on average. About a fifth of the library was added after this comparison: most of its magnets, ordered alloys and semimetals, every crystal of over 24 atoms, and those with Pr, Nd or a noble gas. Eleven electron barriers with those metals, seven of them Cr's, were then 0.77 eV off, or 0.43 without Cr on BN, which was 2.2 eV too low. Three more were stopped unfinished.", "properties": {"electron barrier": {"bar": "missed, with an error in a change of substrate of 0.63 eV, against a bar of 0.40 and 1.31 for predicting no change", "least_change_taken_as_resolved": "0.65 eV"}, "hole barrier": {"bar": "missed, with an error in a change of substrate of 0.80 eV, against a bar of 0.40 and 1.71 for predicting no change", "least_change_taken_as_resolved": "0.8 eV"}}, "failed": {"a barrier's change between two metals on one substrate": "an error of 0.44 eV, against a bar of 0.40 and 0.38 for predicting no change", "work of separation": "an error in a change of 1.04 J/m², against a bar of 0.45 and 0.54 for predicting no change"}}, "known_limit": "Against measurements of liquid metals on crystals with a gap, this method's works of separation did worse than predicting no change. They are those of ideal, clean faces, and can be many times the measured ones, above all on diamond, SiC and nitrides.", "warnings": ["Only those faces of Bi₄Si₃O₁₂ that have small cells were tried, so it may have one of lower energy.", "Nothing tests how far the two crystals would react in time, or whether this interface could be grown. Other faces, endings or oxygen contents can give very different values."], "caution": "Some of these results are doubtful; see the notes after them.", "substrate": {"formula": "Bi4Si3O12", "space_group": "I-43d", "lattice_lengths_A": [10.239, 10.239, 10.239], "face": "(110)", "cells_in_the_ending": 1, "outer_planes_before_relaxing": "O, Bi at 0.6 Å, O at 1.1 Å, BiSiO₂ at 1.7 Å (the cut goes through a plane of Bi₂, and leaves it partly filled, with Bi)", "on_the_relaxed_bare_face": "each element's outermost atom lies at a depth of 0.0 Å for O, 0.7 Å for Bi and 1.3 Å for Si", "hse06_gap_eV": 4.69, "r2scan_rvv10_gap_without_spin_orbit_coupling_eV": 4.54, "spin_orbit_coupling_included": true, "bare_ionisation_energy_eV": 7.23, "bare_electron_affinity_eV": 2.54}, "film": {"formula": "YSi2", "space_group": "P6/mmm", "lattice_lengths_A": [4.067, 4.067, 3.975], "face": "(10-10)", "cells_in_the_ending": 1, "outer_planes_before_relaxing": "Si, Y at 1.2 Å, Si at 2.3 Å", "on_the_relaxed_bare_face": "each element's outermost atom lies at a depth of 0.0 Å for Si and 1.1 Å for Y", "note": "The lattice lengths are the unstrained crystal's, and the bare levels the strained film's.", "bare_work_function_eV": 4.62}, "fit": "9 cells of YSi₂(10-10) on 2 of Bi₄Si₃O₁₂(110), with [2-423] along [1-1-1], in 148.3 Å² and 298 atoms; the film is strained by +4.2% and −2.2% in the plane and −0.4% along its normal", "values": {"electron_barrier_eV": 1.8, "hole_barrier_eV": 2.89, "work_of_separation_J_per_m2": 1.13, "shortest_distance_across_A": 1.68, "interface_dipole_eV": 0.29}, "standard_errors": {}, "definitions": {"electron_barrier_eV": "The substrate's conduction edge less the Fermi level.", "hole_barrier_eV": "The Fermi level less the substrate's valence edge.", "work_of_separation_J_per_m2": "The energy to part the interface into two relaxed slabs, with the film still strained.", "shortest_distance_across_A": "The shortest distance between an atom of the substrate and one of the film.", "interface_dipole_eV": "How far joining raises the film's levels against the substrate's, from where a common vacuum level puts them."}, "search": ["the learned potential PET-MAD, with D3's dispersion, relaxed 32 placings, and has a work of separation of 1.05 J/m² for this one", "Bi₄Si₃O₁₂ ends, before relaxing and in one cell of its face, in O, Bi at 0.6 Å, O at 1.1 Å, BiSiO₂ at 1.7 Å (the cut goes through a plane of Bi₂, and leaves it partly filled, with Bi)", "YSi₂ ends, before relaxing and in one cell of its face, in Si, Y at 1.2 Å, Si at 2.3 Å"], "other_endings": [], "bonding": "shortest distance across 1.68 Å (Si–O, the film's atom first); contacts within 1.17 times their covalent radii and 0.7 Å of both atoms' shortest: Si–O 3.4 per nm² at 1.68–1.72 Å, Y–O 1.3 per nm² at 2.03–2.19 Å, Si–Bi 2.7 per nm² at 2.71–2.79 Å, Y–Bi 1.3 per nm² at 3.08–3.11 Å", "structure": {"cell_A": [[8.867, 0.0, 0.0], [2.956, 16.72, 0.0], [0.0, 0.0, 46.08]], "symbols": "O Bi O Si O O Bi O O Si O O Bi O O Si O O Bi Bi O O Si O O Bi O O Si O O Bi O O Si O O Bi Bi O O Si O O Bi O O Si O O Bi O O Si O O Bi Bi O O Si O O Bi O O Si O O Bi O O Si O O Bi Bi O O Si O O Bi O O Si O O Bi O O Si O Bi O O Bi O Si O O Bi O O Si O O Bi O O Si O O Bi Bi O O Si O O Bi O O Si O O Bi O O Si O O Bi Bi O O Si O O Bi O O Si O O Bi O O Si O O Bi Bi O O Si O O Bi O O Si O O Bi O O Si O O Bi Bi O O Si O O Bi O O Si O O Bi O O Si O Bi O Si Y Si Si Y Si Si Y Si Si Y Si Si Y Si Si Y Si Si Y Si Si Y Si Si Y Si Si Y Si Si Y Si Si Y Si Si Y Si Si Y Si Si Y Si Si Y Si Si Y Si Si Y Si Si Y Si Si Y Si Si Y Si Si Y Si Si Y Si Si Y Si Si Y Si Si Y Si Si Y Si Si Y Si Si Y Si Si Y Si Si Y Si Si Y Si Si Y Si Si Y Si Si Y Si Si Y Si", "substrate_atoms": 190, "positions_from_the_learned_potential_A": [[7.63, 4.66, 6.74], [5.41, 4.82, 7.45], [4.1, 3.22, 7.7], [8.13, 3.81, 8.01], [8.68, 2.3, 7.88], [6.65, 3.7, 8.78], [9.54, 7.05, 8.36], [4.18, 0.7, 8.61], [4.49, 8.1, 8.85], [3.81, 2.23, 8.95], [9.15, 4.7, 8.96], [2.23, 2.37, 9.39], [0.36, 1.0, 9.4], [4.86, 5.55, 9.54], [2.39, 6.4, 9.38], [3.93, 6.91, 9.76], [8.36, 7.37, 10.07], [4.6, 2.64, 10.34], [6.09, 4.13, 10.93], [1.61, 4.24, 10.64], [8.94, 2.56, 11.14], [3.82, 7.35, 11.32], [8.13, 6.8, 11.59], [6.55, 6.5, 11.8], [8.96, 5.42, 11.83], [4.89, 0.67, 11.86], [6.56, 2.07, 12.13], [4.52, 4.6, 12.38], [8.14, 2.07, 12.52], [8.67, 7.9, 12.67], [8.67, 0.61, 12.94], [4.91, 6.95, 13.15], [2.12, 4.02, 13.19], [3.86, 2.05, 13.22], [3.69, 3.66, 13.42], [2.76, 8.21, 13.73], [8.3, 3.07, 13.81], [9.35, 4.92, 14.32], [1.96, 0.74, 14.32], [6.82, 7.25, 14.83], [4.24, 4.03, 14.91], [2.22, 7.84, 15.22], [2.38, 6.23, 15.42], [9.51, 8.2, 15.45], [6.39, 2.77, 15.49], [7.19, 4.79, 15.7], [1.28, 3.72, 15.97], [6.65, 6.27, 16.13], [6.04, 0.36, 16.29], [5.08, 6.29, 16.56], [3.43, 4.86, 16.77], [1.6, 1.25, 16.81], [8.03, 2.23, 16.84], [0.74, 2.61, 17.03], [5.34, 3.25, 17.35], [7.51, 6.75, 17.43], [3.0, 0.0, 17.94], [7.43, 0.0, 17.94], [3.08, 6.75, 18.45], [0.91, 3.25, 18.53], [5.17, 2.61, 18.84], [3.6, 2.23, 19.04], [6.04, 1.25, 19.07], [7.87, 4.86, 19.11], [9.51, 6.29, 19.32], [1.67, 0.31, 19.69], [2.22, 6.24, 19.73], [5.7, 3.7, 19.94], [2.73, 4.79, 20.24], [1.95, 2.76, 20.38], [5.09, 8.12, 20.54], [6.83, 6.17, 20.51], [6.68, 7.78, 20.71], [8.69, 3.97, 20.91], [2.34, 7.26, 21.04], [6.47, 0.82, 21.52], [4.93, 4.8, 21.73], [3.71, 3.01, 22.32], [7.27, 8.18, 22.19], [8.14, 3.73, 22.44], [8.56, 2.15, 22.73], [6.55, 3.72, 22.58], [9.57, 6.86, 22.64], [4.43, 0.56, 23.11], [4.2, 8.21, 23.46], [3.9, 2.03, 23.61], [8.84, 4.82, 23.39], [2.44, 1.85, 24.42], [0.44, 0.69, 24.0], [4.85, 5.74, 24.02], [2.25, 6.3, 23.89], [3.71, 6.87, 24.22], [4.9, 2.64, 24.7], [7.03, 5.75, 25.16], [3.75, 7.16, 25.87], [4.68, 13.02, 6.74], [2.46, 13.18, 7.45], [10.01, 11.58, 7.7], [5.18, 12.17, 8.01], [5.72, 10.66, 7.88], [3.7, 12.06, 8.78], [6.58, 15.41, 8.36], [10.09, 9.06, 8.61], [10.4, 16.46, 8.85], [9.72, 10.59, 8.95], [6.19, 13.06, 8.96], [8.14, 10.73, 9.39], [6.27, 9.36, 9.4], [10.77, 13.91, 9.54], [8.3, 14.76, 9.38], [9.84, 15.27, 9.76], [5.4, 15.73, 10.07], [10.51, 11.0, 10.34], [3.13, 12.49, 10.93], [7.53, 12.6, 10.64], [5.98, 10.92, 11.14], [9.73, 15.71, 11.32], [5.18, 15.16, 11.59], [3.6, 14.86, 11.8], [6.01, 13.78, 11.83], [1.93, 9.03, 11.86], [3.6, 10.43, 12.13], [10.43, 12.96, 12.38], [5.18, 10.43, 12.52], [5.71, 16.26, 12.67], [5.71, 8.97, 12.94], [10.82, 15.31, 13.15], [8.03, 12.38, 13.19], [9.77, 10.41, 13.22], [9.61, 12.02, 13.42], [8.67, 16.57, 13.73], [5.34, 11.43, 13.81], [6.39, 13.28, 14.32], [7.87, 9.1, 14.32], [3.86, 15.61, 14.83], [10.15, 12.39, 14.91], [8.13, 16.2, 15.22], [8.3, 14.59, 15.42], [6.55, 16.56, 15.45], [3.43, 11.13, 15.49], [4.24, 13.15, 15.7], [7.19, 12.08, 15.97], [3.69, 14.63, 16.13], [3.08, 8.72, 16.29], [10.99, 14.65, 16.56], [9.35, 13.22, 16.77], [7.51, 9.61, 16.81], [5.08, 10.59, 16.84], [6.65, 10.97, 17.03], [2.38, 11.61, 17.35], [4.56, 15.11, 17.43], [8.91, 8.36, 17.94], [4.47, 8.36, 17.94], [8.99, 15.11, 18.45], [6.82, 11.61, 18.53], [2.22, 10.97, 18.84], [9.51, 10.59, 19.04], [3.08, 9.61, 19.07], [4.91, 13.22, 19.11], [6.55, 14.65, 19.32], [7.51, 8.7, 19.64], [8.13, 14.64, 19.73], [2.75, 12.05, 19.93], [8.64, 13.2, 20.26], [7.86, 11.14, 20.37], [11.04, 16.55, 20.52], [3.92, 14.55, 20.57], [3.75, 16.16, 20.73], [5.67, 12.22, 20.85], [8.33, 15.67, 21.01], [3.47, 9.16, 21.57], [10.91, 13.17, 21.65], [9.68, 11.46, 22.32], [4.27, 16.51, 22.26], [5.22, 11.96, 22.4], [5.46, 10.33, 22.55], [3.63, 12.14, 22.65], [6.67, 15.25, 22.55], [10.28, 9.02, 23.16], [10.37, 16.23, 23.28], [9.69, 10.46, 23.6], [6.19, 12.88, 23.3], [8.26, 10.28, 24.39], [6.35, 9.02, 23.95], [10.8, 13.77, 24.35], [8.33, 14.62, 23.68], [9.75, 15.05, 24.21], [10.51, 11.17, 24.91], [5.29, 13.99, 25.16], [9.56, 15.6, 25.79], [2.31, 7.06, 39.34], [8.56, 6.13, 38.25], [7.58, 8.91, 37.07], [9.38, 7.98, 35.88], [6.75, 7.05, 34.67], [9.38, 7.98, 33.56], [2.32, 7.05, 32.4], [8.58, 6.11, 31.27], [7.61, 9.1, 30.12], [9.38, 8.05, 28.96], [6.77, 7.31, 28.03], [9.37, 7.82, 26.67], [3.96, 10.77, 39.34], [10.2, 9.84, 38.25], [9.22, 12.63, 37.07], [2.16, 11.69, 35.88], [8.39, 10.77, 34.67], [2.16, 11.69, 33.56], [3.96, 10.77, 32.4], [10.19, 9.84, 31.3], [9.25, 12.45, 30.02], [10.88, 11.54, 28.5], [8.57, 10.71, 26.53], [11.05, 12.67, 25.56], [7.57, 8.92, 39.34], [4.95, 7.98, 38.25], [3.97, 10.77, 37.07], [5.77, 9.84, 35.88], [3.14, 8.91, 34.67], [5.77, 9.84, 33.56], [7.58, 8.91, 32.4], [4.93, 8.03, 31.3], [3.77, 10.79, 30.04], [5.73, 9.99, 29.04], [3.15, 8.76, 27.67], [5.68, 9.92, 26.77], [5.6, 14.49, 39.34], [2.98, 13.56, 38.25], [10.87, 16.34, 37.07], [3.8, 15.41, 35.88], [10.04, 14.48, 34.67], [3.8, 15.41, 33.56], [5.61, 14.48, 32.4], [2.96, 13.51, 31.27], [10.85, 16.3, 30.12], [3.83, 15.34, 29.05], [10.06, 14.44, 27.84], [3.75, 15.61, 26.81], [9.21, 12.63, 39.34], [6.59, 11.7, 38.25], [5.61, 14.49, 37.07], [7.41, 13.55, 35.88], [4.78, 12.63, 34.67], [7.41, 13.55, 33.56], [9.22, 12.63, 32.4], [6.57, 11.72, 31.33], [5.68, 14.42, 30.1], [7.39, 13.38, 28.93], [4.69, 12.57, 27.83], [7.51, 13.56, 26.64], [4.28, 1.49, 39.34], [1.66, 0.55, 38.25], [0.69, 3.34, 37.07], [2.49, 2.4, 35.88], [8.72, 1.48, 34.67], [2.48, 2.41, 33.56], [4.29, 1.48, 32.4], [1.69, 0.56, 31.29], [0.8, 3.29, 30.06], [2.63, 2.39, 28.72], [8.77, 1.4, 27.92], [2.32, 2.18, 26.27], [10.85, 16.35, 39.34], [8.23, 15.42, 38.25], [4.3, 1.48, 37.07], [6.1, 0.55, 35.88], [6.42, 16.34, 34.67], [6.1, 0.55, 33.56], [10.86, 16.34, 32.4], [8.25, 15.38, 31.29], [4.34, 1.5, 30.07], [6.12, 0.46, 28.87], [6.43, 16.33, 27.87], [6.19, 0.39, 26.54], [5.93, 5.2, 39.34], [3.3, 4.27, 38.25], [2.33, 7.06, 37.07], [4.13, 6.12, 35.88], [1.5, 5.19, 34.67], [4.13, 6.12, 33.56], [5.93, 5.2, 32.4], [3.35, 4.25, 31.27], [2.3, 7.02, 30.07], [4.19, 6.18, 29.0], [1.68, 5.05, 27.72], [4.49, 5.85, 26.7], [0.67, 3.34, 39.34], [6.92, 2.41, 38.25], [5.94, 5.2, 37.07], [7.74, 4.26, 35.88], [5.11, 3.34, 34.67], [7.74, 4.26, 33.56], [0.68, 3.34, 32.4], [6.94, 2.41, 31.26], [6.01, 5.13, 30.04], [7.82, 4.24, 28.84], [5.12, 2.96, 26.71], [8.13, 3.78, 26.55]], "relaxed_positions_A": [[7.63, 4.66, 6.74], [5.41, 4.82, 7.45], [4.1, 3.22, 7.7], [8.13, 3.81, 8.01], [8.68, 2.3, 7.88], [6.65, 3.7, 8.78], [9.54, 7.05, 8.36], [4.18, 0.7, 8.61], [4.49, 8.1, 8.85], [3.81, 2.23, 8.95], [9.15, 4.7, 8.96], [2.23, 2.37, 9.39], [0.36, 1.0, 9.4], [4.86, 5.55, 9.54], [2.39, 6.4, 9.38], [3.93, 6.91, 9.76], [8.36, 7.37, 10.07], [4.6, 2.64, 10.34], [6.09, 4.13, 10.93], [1.61, 4.24, 10.64], [8.94, 2.56, 11.14], [3.82, 7.35, 11.32], [8.13, 6.8, 11.59], [6.55, 6.5, 11.8], [8.96, 5.42, 11.83], [4.89, 0.67, 11.86], [6.56, 2.07, 12.13], [4.52, 4.6, 12.38], [8.14, 2.07, 12.52], [8.67, 7.9, 12.67], [8.67, 0.61, 12.94], [4.91, 6.95, 13.15], [2.12, 4.02, 13.19], [3.86, 2.05, 13.22], [3.69, 3.66, 13.42], [2.76, 8.21, 13.73], [8.3, 3.07, 13.81], [9.35, 4.92, 14.32], [1.96, 0.74, 14.32], [6.82, 7.25, 14.83], [4.24, 4.03, 14.91], [2.22, 7.84, 15.22], [2.38, 6.23, 15.42], [9.51, 8.2, 15.45], [6.39, 2.77, 15.49], [7.19, 4.79, 15.7], [1.28, 3.72, 15.97], [6.65, 6.27, 16.13], [6.04, 0.36, 16.29], [5.08, 6.29, 16.56], [3.43, 4.86, 16.77], [1.6, 1.25, 16.81], [8.03, 2.23, 16.84], [0.74, 2.61, 17.03], [5.34, 3.25, 17.35], [7.51, 6.75, 17.43], [3.0, 0.0, 17.94], [7.43, 0.0, 17.94], [3.08, 6.75, 18.45], [0.91, 3.25, 18.53], [5.17, 2.61, 18.84], [3.6, 2.23, 19.04], [6.04, 1.25, 19.07], [7.87, 4.86, 19.11], [9.51, 6.29, 19.32], [1.63, 0.31, 19.62], [2.22, 6.29, 19.76], [5.73, 3.67, 19.93], [2.73, 4.82, 20.23], [1.98, 2.83, 20.4], [5.09, 8.15, 20.53], [6.9, 6.22, 20.53], [6.68, 7.83, 20.68], [8.64, 3.8, 20.8], [2.38, 7.29, 21.05], [6.46, 0.84, 21.49], [5.03, 4.87, 21.79], [3.86, 3.05, 22.27], [7.3, 8.27, 22.13], [8.23, 3.61, 22.37], [8.39, 1.98, 22.61], [6.68, 3.9, 22.65], [9.56, 6.63, 22.88], [4.38, 0.64, 23.2], [4.18, 8.26, 23.44], [3.93, 2.15, 23.62], [9.31, 4.44, 23.21], [2.38, 2.13, 24.34], [0.4, 0.61, 23.96], [5.08, 5.86, 23.91], [2.43, 6.24, 23.93], [3.87, 6.86, 24.22], [4.86, 2.8, 24.76], [7.72, 6.1, 25.41], [3.94, 7.22, 25.88], [4.68, 13.02, 6.74], [2.46, 13.18, 7.45], [10.01, 11.58, 7.7], [5.18, 12.17, 8.01], [5.72, 10.66, 7.88], [3.7, 12.06, 8.78], [6.58, 15.41, 8.36], [10.09, 9.06, 8.61], [10.4, 16.46, 8.85], [9.72, 10.59, 8.95], [6.19, 13.06, 8.96], [8.14, 10.73, 9.39], [6.27, 9.36, 9.4], [10.77, 13.91, 9.54], [8.3, 14.76, 9.38], [9.84, 15.27, 9.76], [5.4, 15.73, 10.07], [10.51, 11.0, 10.34], [3.13, 12.49, 10.93], [7.53, 12.6, 10.64], [5.98, 10.92, 11.14], [9.73, 15.71, 11.32], [5.18, 15.16, 11.59], [3.6, 14.86, 11.8], [6.01, 13.78, 11.83], [1.93, 9.03, 11.86], [3.6, 10.43, 12.13], [10.43, 12.96, 12.38], [5.18, 10.43, 12.52], [5.71, 16.26, 12.67], [5.71, 8.97, 12.94], [10.82, 15.31, 13.15], [8.03, 12.38, 13.19], [9.77, 10.41, 13.22], [9.61, 12.02, 13.42], [8.67, 16.57, 13.73], [5.34, 11.43, 13.81], [6.39, 13.28, 14.32], [7.87, 9.1, 14.32], [3.86, 15.61, 14.83], [10.15, 12.39, 14.91], [8.13, 16.2, 15.22], [8.3, 14.59, 15.42], [6.55, 16.56, 15.45], [3.43, 11.13, 15.49], [4.24, 13.15, 15.7], [7.19, 12.08, 15.97], [3.69, 14.63, 16.13], [3.08, 8.72, 16.29], [10.99, 14.65, 16.56], [9.35, 13.22, 16.77], [7.51, 9.61, 16.81], [5.08, 10.59, 16.84], [6.65, 10.97, 17.03], [2.38, 11.61, 17.35], [4.56, 15.11, 17.43], [8.91, 8.36, 17.94], [4.47, 8.36, 17.94], [8.99, 15.11, 18.45], [6.82, 11.61, 18.53], [2.22, 10.97, 18.84], [9.51, 10.59, 19.04], [3.08, 9.61, 19.07], [4.91, 13.22, 19.11], [6.55, 14.65, 19.32], [7.47, 8.72, 19.56], [8.13, 14.63, 19.74], [2.71, 12.09, 19.93], [8.65, 13.17, 20.24], [7.84, 11.11, 20.38], [11.02, 16.55, 20.48], [3.88, 14.56, 20.52], [3.74, 16.17, 20.7], [5.64, 12.22, 20.85], [8.31, 15.69, 20.99], [3.38, 9.14, 21.58], [10.86, 13.18, 21.62], [9.68, 11.46, 22.27], [4.29, 16.56, 22.2], [5.19, 12.04, 22.41], [5.51, 10.46, 22.67], [3.6, 12.24, 22.68], [6.67, 15.3, 22.62], [10.35, 9.06, 23.17], [10.35, 16.24, 23.33], [9.7, 10.47, 23.55], [6.13, 13.02, 23.26], [8.24, 10.31, 24.29], [6.35, 8.99, 23.89], [10.74, 13.81, 24.4], [8.33, 14.57, 23.69], [9.7, 15.09, 24.29], [10.44, 11.25, 24.89], [5.27, 14.2, 25.17], [9.59, 15.68, 25.83], [2.22, 7.03, 39.33], [8.47, 6.1, 38.24], [7.49, 8.88, 37.06], [9.29, 7.95, 35.86], [6.66, 7.02, 34.66], [9.29, 7.95, 33.55], [2.23, 7.02, 32.39], [8.51, 6.05, 31.3], [7.48, 9.09, 30.11], [9.27, 8.01, 29.02], [6.68, 7.19, 28.1], [9.41, 7.9, 26.72], [3.87, 10.74, 39.33], [10.11, 9.81, 38.24], [9.13, 12.6, 37.06], [2.07, 11.66, 35.86], [8.31, 10.74, 34.66], [2.07, 11.66, 33.55], [3.87, 10.74, 32.39], [10.09, 9.83, 31.31], [9.16, 12.45, 30.04], [10.71, 11.46, 28.54], [8.5, 10.75, 26.42], [11.31, 12.6, 25.4], [7.48, 8.89, 39.33], [4.86, 7.95, 38.24], [3.88, 10.74, 37.06], [5.68, 9.8, 35.86], [3.05, 8.88, 34.66], [5.68, 9.81, 33.55], [7.49, 8.88, 32.39], [4.84, 8.03, 31.33], [3.68, 10.81, 30.03], [5.66, 10.04, 29.0], [3.16, 8.73, 27.71], [5.63, 9.98, 26.75], [5.51, 14.46, 39.33], [2.89, 13.53, 38.24], [10.78, 16.31, 37.06], [3.71, 15.38, 35.86], [9.95, 14.45, 34.66], [3.71, 15.38, 33.55], [5.52, 14.45, 32.39], [2.87, 13.5, 31.29], [10.7, 16.36, 30.1], [3.68, 15.32, 29.11], [9.91, 14.45, 27.93], [3.6, 15.53, 26.86], [9.12, 12.6, 39.33], [6.5, 11.67, 38.24], [5.52, 14.46, 37.06], [7.32, 13.52, 35.86], [4.69, 12.59, 34.66], [7.32, 13.52, 33.55], [9.13, 12.6, 32.39], [6.46, 11.71, 31.35], [5.56, 14.4, 30.11], [7.24, 13.27, 28.96], [4.44, 12.63, 27.73], [7.42, 13.53, 26.69], [4.19, 1.45, 39.33], [1.57, 0.52, 38.24], [0.6, 3.31, 37.06], [2.4, 2.37, 35.86], [8.63, 1.45, 34.66], [2.39, 2.37, 33.55], [4.2, 1.45, 32.39], [1.6, 0.52, 31.31], [0.77, 3.24, 30.0], [2.6, 2.35, 27.99], [8.67, 1.37, 27.94], [1.92, 2.85, 25.82], [10.76, 16.32, 39.33], [8.14, 15.38, 38.24], [4.21, 1.45, 37.06], [6.01, 0.52, 35.86], [6.33, 16.31, 34.66], [6.01, 0.52, 33.55], [10.77, 16.31, 32.39], [8.14, 15.37, 31.34], [4.06, 1.64, 29.9], [5.94, 0.49, 28.92], [6.3, 16.21, 27.95], [5.85, 0.3, 26.56], [5.84, 5.17, 39.33], [3.21, 4.24, 38.24], [2.24, 7.02, 37.06], [4.04, 6.09, 35.86], [1.41, 5.16, 34.66], [4.04, 6.09, 33.55], [5.84, 5.16, 32.39], [3.28, 4.22, 31.26], [2.23, 7.06, 30.09], [4.12, 6.18, 29.07], [1.5, 5.2, 27.89], [4.22, 5.8, 26.8], [0.58, 3.31, 39.33], [6.83, 2.38, 38.24], [5.85, 5.17, 37.06], [7.65, 4.23, 35.86], [5.02, 3.31, 34.66], [7.65, 4.23, 33.55], [0.59, 3.31, 32.39], [6.81, 2.4, 31.22], [5.99, 5.07, 30.06], [7.74, 4.15, 28.65], [5.3, 3.12, 26.71], [8.58, 3.6, 26.1]], "largest_force_eV_per_A": 0.053}, "notes_on_the_results": {"warnings": ["Bi₄Si₃O₁₂'s bare levels, and so the dipole, are those of its partly filled plane, and may be far from a real surface's. So may the line-up, where the crystals hardly bond.", "The joined cell has rearranged, moving an atom of Bi in Bi₄Si₃O₁₂ by 2.8 Å and an atom of Si in YSi₂ by 1.5 Å, and another search could end elsewhere.", "The crystals have begun to react or mix, and the values include that. These atoms have lost at least half of their shortest bonds to their own crystal, and are bonded to the other: 2 Bi of Bi₄Si₃O₁₂ (from O to Si) and 1 Si of YSi₂ (from Si to O).", "Alone, the slab of Bi₄Si₃O₁₂ has rearranged, moving an atom of O by 1.2 Å. Its bare levels are that slab's, and the work is measured against it.", "The comparison with measurements had no search of the whole zone, and took every spin–orbit shift from r²SCAN, so it doesn't test how the edges of Bi₄Si₃O₁₂ are found here."]}, "run_times": ["structure search with the learned potential PET-MAD and D3 (298 atoms): 729 s on 16 vCPUs (Intel Xeon).", "r²SCAN+rVV10 potentials and edges of a bulk crystal in our DFT code (38 atoms): 25 s on 16 vCPUs (AMD EPYC).", "HSE06 band edges of a bulk crystal in our DFT code (38 atoms): 42 s on 60 vCPUs (AMD EPYC).", "r²SCAN+rVV10 relaxation of a slab in our DFT code, 3 runs (108 to 298 atoms): 181 to 2,803 s each on 16 vCPUs (Intel Xeon).", "r²SCAN+rVV10 single point of a slab in our DFT code (298 atoms): 359 s on 60 vCPUs (AMD EPYC).", "r²SCAN+rVV10 single point of a slab in our DFT code, 2 runs (108 to 190 atoms): 127 to 205 s each on 16 vCPUs (AMD EPYC, Intel Xeon).", "HSE06 band edges of Bi₄Si₃O₁₂, at listed points and over the zone, in our DFT code (38 atoms): 83 s on 16 vCPUs (Intel Xeon).", "HSE06 band edges of Bi₄Si₃O₁₂ over the zone, without and with spin–orbit coupling, each started from r²SCAN, in our DFT code (38 atoms): 3,776 s on 16 vCPUs (Intel Xeon)."]}